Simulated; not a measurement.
{"material": "amorphous Mg₅₆Si₄₄ oxynitride with 39% N", "family": "silicate, aluminate and oxynitride glasses", "design": {"Al": 0, "Mg": 56, "Sr": 0, "La": 0, "Y": 0, "Sc": 0, "Ta": 0, "Ti": 0, "nitrogen": 39}, "nominal_atomic_percent": {"Mg": 25.4, "Si": 19.95, "O": 33.34, "N": 21.31}, "method": "One small cell of this glass, which a learned potential quenched from the melt. r²SCAN in the DFT code relaxed the atoms without spin, in a cell whose volume the potential had set, and HSE06 was run on the result. A gap lies between a cell's highest filled and lowest empty levels at Γ, so tail and defect states count. The formation energy is from the elements' crystals and O₂ and N₂ molecules, with no correction. The quench is many orders of magnitude faster than any real melt's, and the glass has no hydrogen or pores, so a deposited film may be denser or lighter. This composition may crystallise, unmix or lose nitrogen when it is really melted.", "check_against_measurements": "None of these values has been checked against measurements.", "atoms_in_the_cell": {"Mg": 21, "N": 18, "O": 28, "Si": 17}, "shows_crystalline_order": false, "formation_energy_ev_per_atom": -2.152, "r2scan_gap_ev": 3.168, "hse06_gap_ev": 4.025, "relaxation": {"converged": true, "steps": 5, "energy_change_ev": -0.13, "largest_force_left_ev_per_angstrom": 0.063}, "structure_from_the_learned_potential": {"cubic_cell_side_angstrom": 9.966, "positions_angstrom": {"Mg": [[0.445, 5.815, 2.638], [3.996, 0.721, 9.697], [7.712, 8.177, 2.39], [5.19, 9.224, 4.421], [0.806, 2.715, 6.324], [0.641, 7.747, 9.334], [7.013, 8.032, 6.755], [0.381, 2.261, 2.864], [9.303, 0.918, 0.06], [8.785, 0.52, 5.586], [4.44, 6.855, 3.168], [3.548, 2.078, 6.847], [5.745, 2.16, 4.592], [2.454, 5.517, 8.141], [2.486, 6.766, 5.186], [7.654, 5.046, 7.948], [4.669, 3.489, 1.541], [2.114, 9.673, 5.258], [6.413, 5.967, 0.715], [6.602, 5.901, 4.596], [2.36, 9.284, 2.593]], "N": [[5.8, 4.09, 9.875], [4.806, 8.512, 9.021], [1.705, 2.015, 8.147], [5.119, 1.793, 8.214], [8.259, 4.695, 9.951], [3.41, 2.819, 0.097], [4.406, 5.442, 4.945], [6.418, 6.06, 6.745], [9.584, 6.267, 8.175], [4.112, 3.109, 3.36], [4.101, 4.384, 7.634], [7.158, 2.69, 1.823], [2.464, 3.128, 5.257], [7.798, 2.03, 9.117], [9.068, 3.986, 6.677], [7.216, 1.779, 6.281], [1.862, 0.967, 3.48], [2.805, 9.565, 7.325]], "O": [[1.481, 5.476, 6.412], [0.733, 2.132, 0.813], [5.963, 0.312, 0.761], [3.365, 8.325, 3.986], [6.292, 0.671, 3.406], [0.425, 9.62, 8.939], [1.17, 4.359, 9.388], [9.29, 2.197, 4.681], [6.201, 7.662, 3.643], [7.233, 3.738, 4.432], [5.317, 8.909, 6.36], [9.378, 7.505, 3.178], [7.061, 9.652, 8.28], [9.083, 6.221, 5.385], [2.493, 7.074, 9.345], [3.108, 9.162, 0.873], [1.0, 8.063, 5.189], [8.338, 8.671, 5.436], [8.371, 0.172, 1.757], [6.879, 5.304, 2.545], [3.724, 6.953, 6.995], [2.267, 5.422, 3.507], [0.24, 6.42, 0.804], [4.112, 1.035, 5.076], [7.11, 7.853, 0.449], [4.489, 6.767, 1.189], [9.37, 4.111, 2.774], [0.566, 0.596, 6.383]], "Si": [[4.799, 5.608, 6.636], [9.765, 5.336, 9.64], [4.635, 3.35, 8.878], [6.972, 0.967, 1.974], [1.741, 2.785, 9.666], [6.326, 9.03, 9.642], [6.773, 1.419, 7.918], [9.466, 7.697, 4.777], [3.051, 1.945, 4.119], [7.77, 3.984, 2.819], [8.205, 3.019, 5.618], [3.683, 7.778, 0.191], [7.326, 3.303, 0.124], [1.369, 0.376, 7.806], [4.134, 8.544, 7.389], [3.266, 4.33, 4.299], [9.861, 5.508, 6.668]]}}, "structure_relaxed_by_dft": {"cubic_cell_side_angstrom": 9.966, "positions_angstrom": {"Mg": [[0.443, 5.809, 2.628], [3.994, 0.743, 9.725], [7.705, 8.193, 2.4], [5.196, 9.25, 4.44], [0.81, 2.731, 6.362], [0.654, 7.739, 9.273], [7.0, 8.038, 6.785], [0.378, 2.261, 2.891], [9.315, 0.954, 0.04], [8.785, 0.505, 5.618], [4.471, 6.87, 3.188], [3.545, 2.045, 6.83], [5.753, 2.171, 4.535], [2.448, 5.512, 8.124], [2.503, 6.762, 5.195], [7.633, 5.028, 7.958], [4.628, 3.576, 1.534], [2.079, 9.652, 5.264], [6.441, 5.956, 0.705], [6.626, 5.927, 4.619], [2.44, 9.309, 2.597]], "N": [[5.805, 4.082, 9.86], [4.816, 8.471, 9.016], [1.705, 2.007, 8.175], [5.102, 1.794, 8.218], [8.256, 4.712, 0.002], [3.402, 2.851, 0.11], [4.389, 5.471, 4.941], [6.41, 6.067, 6.76], [9.567, 6.257, 8.157], [4.121, 3.131, 3.356], [4.091, 4.374, 7.616], [7.214, 2.684, 1.805], [2.447, 3.115, 5.241], [7.8, 2.041, 9.104], [9.058, 3.962, 6.682], [7.209, 1.759, 6.278], [1.866, 0.953, 3.504], [2.804, 9.57, 7.314]], "O": [[1.466, 5.464, 6.4], [0.728, 2.157, 0.839], [5.946, 0.307, 0.756], [3.386, 8.326, 3.994], [6.314, 0.668, 3.377], [0.435, 9.623, 8.956], [1.157, 4.367, 9.373], [9.277, 2.155, 4.667], [6.217, 7.688, 3.658], [7.226, 3.714, 4.434], [5.318, 8.912, 6.364], [9.36, 7.499, 3.185], [7.071, 9.648, 8.294], [9.064, 6.192, 5.362], [2.505, 7.05, 9.348], [3.116, 9.143, 0.86], [0.993, 8.031, 5.19], [8.343, 8.652, 5.448], [8.368, 0.156, 1.716], [6.876, 5.309, 2.564], [3.71, 6.965, 6.975], [2.245, 5.424, 3.504], [0.248, 6.436, 0.784], [4.135, 1.065, 5.054], [7.101, 7.858, 0.468], [4.49, 6.751, 1.209], [9.371, 4.127, 2.807], [0.572, 0.589, 6.395]], "Si": [[4.79, 5.612, 6.634], [9.757, 5.346, 9.631], [4.622, 3.355, 8.873], [6.986, 0.977, 1.945], [1.735, 2.805, 9.682], [6.318, 9.02, 9.638], [6.758, 1.422, 7.923], [9.459, 7.673, 4.788], [3.056, 1.954, 4.106], [7.768, 3.98, 2.819], [8.214, 2.988, 5.612], [3.695, 7.753, 0.193], [7.334, 3.31, 0.122], [1.374, 0.38, 7.818], [4.131, 8.546, 7.389], [3.253, 4.338, 4.307], [9.846, 5.487, 6.652]]}}, "run_times": ["a learned potential's quench at 7 K/ps in LAMMPS, 4 melts to a run, 4 runs (397 to 401 atoms): 5,883 to 5,968 s each on 4 vCPUs (AMD EPYC).", "a learned potential's quench of 6 small cells in LAMMPS (84 atoms): 330 s on 4 vCPUs (AMD EPYC).", "r²SCAN relaxation, 6 runs (77 to 84 atoms): 32 to 41 s each on 16 vCPUs (AMD EPYC).", "r²SCAN single point, 6 runs (77 to 84 atoms): 8 to 10 s each on 16 vCPUs (AMD EPYC, Intel Xeon).", "HSE06 single point, 6 runs (77 to 84 atoms): 13 to 23 s each on 16 vCPUs (AMD EPYC, Intel Xeon)."]}